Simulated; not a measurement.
{"material": "Fm-3m K₂O(110) on P6₃/mmc GaS(0001)", "family": "junctions of semiconductors and insulators", "design": {"substrate": "GaS", "film": "K2O", "fit": 1}, "method": "One abrupt interface between two stoichiometric slabs in vacuum, at 0 K, with the film strained to the substrate. Indices are on the axes of each space group's standard setting. Each crystal was relaxed beforehand in r²SCAN+rVV10 in VASP. The learned potential PET-MAD ranked its faces and endings, and with D3 chose the arrangement, and but for magnetic metals and some other magnets set the film's thinning and inner displacements and each slab's far face, which DFT holds as they are. r²SCAN+rVV10 in our DFT code (PAW, 480 eV, dipole correction) relaxed up to 6 Å on each side of the interface, and the same atoms of each slab alone, for up to three pairs of endings. The values are those of the pair with the highest work of separation less the cost of its two cuts, which is the potential's less what the bare slabs gain in DFT. Band edges are those of the unstrained bulk crystals in HSE06, plus any spin–orbit shift from r²SCAN in VASP, lined up by the atoms' potentials in each slab's middle, and followed to the interface along any field there.", "check_against_measurements": {"summary": "The valence offsets were compared with published measurements on 103 pairs, whatever face was measured, and the conduction offsets on 40, many of them derived from measured gaps. They were 0.91 and 0.93 eV off (root mean square). Half of the valence offsets were within 0.38 eV, but 19 missed by over 1 eV, and the worst by 3.9 eV. Sorted afterwards, those with a face that is said to be made neutral by a partly filled plane, or with a warning of a field, did no better than predicting no change, and those with a gap of over 6 eV were about 1.2 eV off. The work and the dipole are unchecked. About a fifth of the library was added after this comparison: most of its magnets, ordered alloys and semimetals, every crystal of over 24 atoms, and those with Pr, Nd or a noble gas.", "properties": {"valence offset": {"bar": "missed, with a mean error in a change of 0.92 eV, against a bar of 0.35 and 1.76 for predicting no change", "least_change_taken_as_resolved": "0.95 eV"}, "conduction offset": {"bar": "missed, with a mean error in a change of 0.70 eV, against a bar of 0.35 and 1.42 for predicting no change", "least_change_taken_as_resolved": "0.95 eV"}}}, "known_limit": "Our DFT code often warns that a k-mesh, which is shifted off Γ, lacks the crystal's symmetry. For 107 bulk crystals with that warning, the HSE06 gaps were within 0.1 eV of VASP's. Its effect on the slabs is untested.", "warnings": ["Nothing tests how far the two crystals would react in time, or whether this interface could be grown. Other faces, endings or oxygen contents can give very different values."], "caution": "Some of these results are doubtful; see the notes after them.", "substrate": {"formula": "GaS", "space_group": "P6_3/mmc", "lattice_lengths_A": [3.578, 3.578, 15.471], "face": "(0001)", "cells_in_the_ending": 1, "outer_planes_before_relaxing": "S, Ga at 1.1 Å", "on_the_relaxed_bare_face": "each element's outermost atom lies at a depth of 0.0 Å for S and 1.1 Å for Ga", "hse06_gap_eV": 2.28, "r2scan_rvv10_gap_without_spin_orbit_coupling_eV": 1.82, "spin_orbit_coupling_included": true, "bare_ionisation_energy_eV": 6.06, "bare_electron_affinity_eV": 3.79}, "film": {"formula": "K2O", "space_group": "Fm-3m", "lattice_lengths_A": [6.331, 6.331, 6.331], "face": "(110)", "cells_in_the_ending": 1, "outer_planes_before_relaxing": "K₂O, K₂O at 2.2 Å", "on_the_relaxed_bare_face": "each element's outermost atom lies at a depth of 0.0 Å for K and 0.3 Å for O", "note": "The lattice lengths are the unstrained crystal's, and the bare levels the strained film's.", "hse06_gap_eV": 3.22, "r2scan_rvv10_gap_without_spin_orbit_coupling_eV": 2.21, "spin_orbit_coupling_included": false, "bare_ionisation_energy_eV": 3.17, "bare_electron_affinity_eV": -0.04}, "fit": "4 cells of K₂O(110) on 10 of GaS(0001), with [001] along [1-100], in 110.9 Å² and 228 atoms; the film is strained by −0.1% and −2.1% in the plane and +0.7% along its normal", "values": {"valence_offset_eV": 1.46, "conduction_offset_eV": 2.39, "work_of_separation_J_per_m2": 0.32, "shortest_distance_across_A": 3.18, "interface_dipole_eV": -1.43, "alignment": "staggered (type II), with the lower conduction edge in GaS and the higher valence edge in K₂O"}, "standard_errors": {}, "definitions": {"valence_offset_eV": "The film's valence edge less the substrate's.", "conduction_offset_eV": "The film's conduction edge less the substrate's.", "work_of_separation_J_per_m2": "The energy to part the interface into two relaxed slabs, with the film still strained.", "shortest_distance_across_A": "The shortest distance between an atom of the substrate and one of the film.", "interface_dipole_eV": "How far joining raises the film's levels against the substrate's, from where a common vacuum level puts them."}, "search": ["the learned potential PET-MAD, with D3's dispersion, relaxed 32 placings, and has a work of separation of 0.56 J/m² for this one", "GaS ends, before relaxing and in one cell of its face, in S, Ga at 1.1 Å", "K₂O ends, before relaxing and in one cell of its face, in K₂O, K₂O at 2.2 Å"], "other_endings": [], "bonding": "shortest distance across 3.18 Å (O–S, the film's atom first); contacts within 1.17 times their covalent radii and 0.7 Å of both atoms' shortest: K–S 12.6 per nm² at 3.33–3.60 Å", "structure": {"cell_A": [[0.0, 6.198, 0.0], [-17.892, 0.0, 0.0], [0.0, 0.0, 56.0]], "symbols": "S Ga Ga S S Ga Ga S S Ga Ga S S Ga Ga S S Ga Ga S S Ga Ga S S Ga Ga S S Ga Ga S S Ga Ga S S Ga Ga S S Ga Ga S S Ga Ga S S Ga Ga S S Ga Ga S S Ga Ga S S Ga Ga S S Ga Ga S S Ga Ga S S Ga Ga S S Ga Ga S S Ga Ga S S Ga Ga S S Ga Ga S S Ga Ga S S Ga Ga S S Ga Ga S S Ga Ga S S Ga Ga S S Ga Ga S S Ga Ga S K K O K K O K K O K K O K K O K K O K K O K K O K K O K K O K K O K K O K K O K K O K K O K K O K K O K K O K K O K K O K K O K K O K K O K K O K K O K K O K K O K K O K K O K K O K K O K K O K K O K K O K K O K K O", "substrate_atoms": 120, "positions_from_the_learned_potential_A": [[-14.31, 2.07, 7.4], [-12.52, 1.04, 8.48], [-12.52, 1.03, 10.93], [-14.31, 2.07, 12.0], [-12.52, 1.03, 15.15], [-14.31, 2.07, 16.23], [-14.31, 2.07, 18.67], [-12.52, 1.03, 19.74], [-14.31, 2.07, 22.89], [-12.52, 1.03, 23.96], [-12.5, 1.04, 26.41], [-14.3, 2.07, 27.48], [-16.1, 5.17, 7.4], [-14.31, 4.13, 8.48], [-14.31, 4.13, 10.93], [-16.1, 5.16, 12.0], [-14.31, 4.13, 15.15], [-16.1, 5.16, 16.23], [-16.1, 5.16, 18.67], [-14.31, 4.13, 19.74], [-16.1, 5.16, 22.89], [-14.32, 4.13, 23.95], [-14.31, 4.14, 26.41], [-16.1, 5.16, 27.56], [-10.74, 2.07, 7.4], [-8.95, 1.04, 8.48], [-8.94, 1.03, 10.93], [-10.74, 2.07, 12.0], [-8.95, 1.03, 15.15], [-10.74, 2.07, 16.23], [-10.74, 2.07, 18.67], [-8.95, 1.03, 19.74], [-10.74, 2.07, 22.89], [-8.94, 1.03, 23.95], [-8.92, 1.06, 26.39], [-10.71, 2.06, 27.51], [-12.52, 5.17, 7.4], [-10.74, 4.13, 8.48], [-10.73, 4.13, 10.93], [-12.52, 5.16, 12.0], [-10.74, 4.13, 15.15], [-12.52, 5.16, 16.23], [-12.52, 5.16, 18.67], [-10.74, 4.13, 19.74], [-12.52, 5.16, 22.89], [-10.74, 4.13, 23.95], [-10.73, 4.12, 26.4], [-12.52, 5.17, 27.52], [-7.16, 2.07, 7.4], [-5.37, 1.04, 8.48], [-5.37, 1.03, 10.93], [-7.16, 2.07, 12.0], [-5.37, 1.03, 15.15], [-7.16, 2.07, 16.23], [-7.16, 2.07, 18.67], [-5.37, 1.03, 19.74], [-7.16, 2.07, 22.89], [-5.37, 1.03, 23.95], [-5.38, 1.07, 26.39], [-7.15, 2.06, 27.54], [-8.95, 5.17, 7.4], [-7.16, 4.13, 8.48], [-7.15, 4.13, 10.93], [-8.95, 5.16, 12.0], [-7.16, 4.13, 15.15], [-8.95, 5.16, 16.23], [-8.95, 5.16, 18.67], [-7.16, 4.13, 19.74], [-8.95, 5.16, 22.89], [-7.16, 4.13, 23.95], [-7.15, 4.09, 26.4], [-8.94, 5.17, 27.48], [-3.58, 2.07, 7.4], [-1.79, 1.04, 8.48], [-1.79, 1.03, 10.93], [-3.58, 2.07, 12.0], [-1.79, 1.03, 15.15], [-3.58, 2.07, 16.23], [-3.58, 2.07, 18.67], [-1.79, 1.03, 19.74], [-3.58, 2.07, 22.89], [-1.79, 1.03, 23.96], [-1.81, 1.04, 26.41], [-3.6, 2.07, 27.51], [-5.37, 5.17, 7.4], [-3.58, 4.13, 8.48], [-3.58, 4.13, 10.93], [-5.37, 5.16, 12.0], [-3.58, 4.13, 15.15], [-5.37, 5.16, 16.23], [-5.37, 5.16, 18.67], [-3.58, 4.13, 19.74], [-5.37, 5.16, 22.89], [-3.57, 4.13, 23.95], [-3.57, 4.12, 26.4], [-5.37, 5.17, 27.48], [-17.89, 2.07, 7.4], [-16.1, 1.04, 8.48], [-16.1, 1.03, 10.93], [0.0, 2.07, 12.0], [-16.1, 1.03, 15.15], [0.0, 2.07, 16.23], [0.0, 2.07, 18.67], [-16.1, 1.03, 19.74], [0.0, 2.07, 22.89], [-16.1, 1.03, 23.97], [-16.1, 1.02, 26.42], [-0.01, 2.06, 27.48], [-1.79, 5.17, 7.4], [-0.0, 4.13, 8.48], [-17.89, 4.13, 10.93], [-1.79, 5.16, 12.0], [0.0, 4.13, 15.15], [-1.79, 5.16, 16.23], [-1.79, 5.16, 18.67], [0.0, 4.13, 19.74], [-1.79, 5.16, 22.89], [-17.89, 4.14, 23.96], [-17.88, 4.14, 26.41], [-1.79, 5.17, 27.52], [-4.91, 3.52, 48.6], [-4.91, 0.56, 48.6], [-2.68, 2.04, 48.33], [-2.68, 0.48, 46.25], [-2.68, 3.6, 46.26], [-4.92, 5.14, 46.39], [-4.91, 3.59, 44.03], [-4.91, 0.49, 44.03], [-2.68, 2.04, 44.03], [-2.68, 0.49, 41.78], [-2.68, 3.59, 41.78], [-4.91, 5.14, 41.78], [-4.91, 3.59, 39.53], [-4.91, 0.49, 39.53], [-2.68, 2.04, 39.53], [-2.68, 0.49, 37.27], [-2.68, 3.59, 37.27], [-4.91, 5.14, 37.27], [-4.91, 3.58, 34.99], [-4.91, 0.49, 35.0], [-2.68, 2.04, 35.12], [-2.67, 0.46, 32.81], [-2.67, 3.62, 32.81], [-4.91, 5.14, 32.74], [-4.92, 3.52, 30.42], [-4.89, 0.58, 30.4], [-2.64, 2.04, 30.84], [-9.39, 3.52, 48.6], [-9.38, 0.56, 48.6], [-7.15, 2.04, 48.33], [-7.15, 0.48, 46.25], [-7.15, 3.6, 46.26], [-9.39, 5.14, 46.39], [-9.39, 3.59, 44.03], [-9.39, 0.49, 44.03], [-7.15, 2.04, 44.03], [-7.15, 0.49, 41.78], [-7.15, 3.59, 41.78], [-9.39, 5.14, 41.78], [-9.39, 3.59, 39.53], [-9.39, 0.49, 39.53], [-7.15, 2.04, 39.53], [-7.15, 0.49, 37.27], [-7.15, 3.59, 37.27], [-9.39, 5.14, 37.27], [-9.38, 3.59, 35.0], [-9.39, 0.49, 34.99], [-7.15, 2.04, 35.11], [-7.14, 0.46, 32.81], [-7.16, 3.62, 32.8], [-9.4, 5.14, 32.74], [-9.41, 3.52, 30.41], [-9.4, 0.58, 30.42], [-7.15, 2.04, 30.83], [-13.86, 3.52, 48.6], [-13.86, 0.56, 48.6], [-11.63, 2.04, 48.33], [-11.62, 0.48, 46.25], [-11.63, 3.6, 46.26], [-13.86, 5.14, 46.39], [-13.86, 3.59, 44.03], [-13.86, 0.49, 44.03], [-11.62, 2.04, 44.03], [-11.62, 0.49, 41.78], [-11.62, 3.59, 41.78], [-13.86, 5.14, 41.78], [-13.86, 3.59, 39.53], [-13.86, 0.49, 39.53], [-11.62, 2.04, 39.53], [-11.62, 0.49, 37.27], [-11.62, 3.59, 37.27], [-13.86, 5.14, 37.27], [-13.86, 3.58, 35.0], [-13.86, 0.5, 35.0], [-11.62, 2.04, 35.12], [-11.64, 0.46, 32.81], [-11.64, 3.62, 32.81], [-13.87, 5.14, 32.77], [-13.89, 3.53, 30.43], [-13.87, 0.56, 30.41], [-11.67, 2.04, 30.84], [-0.44, 3.52, 48.6], [-0.44, 0.56, 48.6], [-16.1, 2.04, 48.33], [-16.1, 0.48, 46.25], [-16.1, 3.6, 46.26], [-0.45, 5.14, 46.39], [-0.44, 3.59, 44.03], [-0.44, 0.49, 44.03], [-16.1, 2.04, 44.03], [-16.1, 0.49, 41.78], [-16.1, 3.59, 41.78], [-0.44, 5.14, 41.78], [-0.44, 3.59, 39.53], [-0.44, 0.49, 39.53], [-16.1, 2.04, 39.53], [-16.1, 0.49, 37.27], [-16.1, 3.59, 37.27], [-0.44, 5.14, 37.27], [-0.44, 3.58, 35.0], [-0.45, 0.49, 35.0], [-16.1, 2.04, 35.12], [-16.1, 0.46, 32.82], [-16.1, 3.62, 32.8], [-0.44, 5.14, 32.77], [-0.45, 3.52, 30.41], [-0.4, 0.55, 30.42], [-16.1, 2.04, 30.84]], "relaxed_positions_A": [[-14.31, 2.07, 7.4], [-12.52, 1.04, 8.48], [-12.52, 1.03, 10.93], [-14.31, 2.07, 12.0], [-12.52, 1.03, 15.15], [-14.31, 2.07, 16.23], [-14.31, 2.07, 18.67], [-12.52, 1.03, 19.74], [-14.31, 2.07, 22.89], [-12.51, 1.03, 23.96], [-12.49, 1.05, 26.4], [-14.31, 2.07, 27.47], [-16.1, 5.17, 7.4], [-14.31, 4.13, 8.48], [-14.31, 4.13, 10.93], [-16.1, 5.16, 12.0], [-14.31, 4.13, 15.15], [-16.1, 5.16, 16.23], [-16.1, 5.16, 18.67], [-14.31, 4.13, 19.74], [-16.1, 5.16, 22.89], [-14.31, 4.13, 23.95], [-14.31, 4.14, 26.39], [-16.1, 5.16, 27.51], [-10.74, 2.07, 7.4], [-8.95, 1.04, 8.48], [-8.94, 1.03, 10.93], [-10.74, 2.07, 12.0], [-8.95, 1.03, 15.15], [-10.74, 2.07, 16.23], [-10.74, 2.07, 18.67], [-8.95, 1.03, 19.74], [-10.74, 2.07, 22.89], [-8.94, 1.03, 23.96], [-8.92, 1.08, 26.38], [-10.72, 2.07, 27.52], [-12.52, 5.17, 7.4], [-10.74, 4.13, 8.48], [-10.73, 4.13, 10.93], [-12.52, 5.16, 12.0], [-10.74, 4.13, 15.15], [-12.52, 5.16, 16.23], [-12.52, 5.16, 18.67], [-10.74, 4.13, 19.74], [-12.52, 5.16, 22.89], [-10.73, 4.13, 23.96], [-10.73, 4.11, 26.4], [-12.53, 5.17, 27.49], [-7.16, 2.07, 7.4], [-5.37, 1.04, 8.48], [-5.37, 1.03, 10.93], [-7.16, 2.07, 12.0], [-5.37, 1.03, 15.15], [-7.16, 2.07, 16.23], [-7.16, 2.07, 18.67], [-5.37, 1.03, 19.74], [-7.16, 2.07, 22.89], [-5.37, 1.03, 23.96], [-5.39, 1.08, 26.38], [-7.16, 2.06, 27.56], [-8.95, 5.17, 7.4], [-7.16, 4.13, 8.48], [-7.15, 4.13, 10.93], [-8.95, 5.16, 12.0], [-7.16, 4.13, 15.15], [-8.95, 5.16, 16.23], [-8.95, 5.16, 18.67], [-7.16, 4.13, 19.74], [-8.95, 5.16, 22.89], [-7.16, 4.13, 23.96], [-7.16, 4.09, 26.4], [-8.94, 5.18, 27.45], [-3.58, 2.07, 7.4], [-1.79, 1.04, 8.48], [-1.79, 1.03, 10.93], [-3.58, 2.07, 12.0], [-1.79, 1.03, 15.15], [-3.58, 2.07, 16.23], [-3.58, 2.07, 18.67], [-1.79, 1.03, 19.74], [-3.58, 2.07, 22.89], [-1.8, 1.03, 23.96], [-1.82, 1.05, 26.4], [-3.59, 2.07, 27.52], [-5.37, 5.17, 7.4], [-3.58, 4.13, 8.48], [-3.58, 4.13, 10.93], [-5.37, 5.16, 12.0], [-3.58, 4.13, 15.15], [-5.37, 5.16, 16.23], [-5.37, 5.16, 18.67], [-3.58, 4.13, 19.74], [-5.37, 5.16, 22.89], [-3.58, 4.13, 23.96], [-3.58, 4.11, 26.4], [-5.37, 5.18, 27.45], [-17.89, 2.07, 7.4], [-16.1, 1.04, 8.48], [-16.1, 1.03, 10.93], [0.0, 2.07, 12.0], [-16.1, 1.03, 15.15], [0.0, 2.07, 16.23], [0.0, 2.07, 18.67], [-16.1, 1.03, 19.74], [0.0, 2.07, 22.89], [-16.1, 1.03, 23.97], [-16.1, 1.03, 26.41], [-0.01, 2.07, 27.47], [-1.79, 5.17, 7.4], [-0.0, 4.13, 8.48], [-17.89, 4.13, 10.93], [-1.79, 5.16, 12.0], [0.0, 4.13, 15.15], [-1.79, 5.16, 16.23], [-1.79, 5.16, 18.67], [0.0, 4.13, 19.74], [-1.79, 5.16, 22.89], [-17.89, 4.13, 23.95], [-17.89, 4.14, 26.39], [-1.79, 5.17, 27.49], [-4.91, 3.52, 48.58], [-4.91, 0.56, 48.59], [-2.68, 2.04, 48.32], [-2.68, 0.48, 46.24], [-2.68, 3.6, 46.25], [-4.92, 5.14, 46.37], [-4.92, 3.59, 44.02], [-4.92, 0.49, 44.02], [-2.68, 2.04, 44.02], [-2.68, 0.49, 41.77], [-2.68, 3.59, 41.77], [-4.92, 5.14, 41.77], [-4.92, 3.59, 39.51], [-4.92, 0.49, 39.51], [-2.68, 2.04, 39.51], [-2.68, 0.49, 37.26], [-2.68, 3.59, 37.26], [-4.92, 5.14, 37.26], [-4.91, 3.59, 34.99], [-4.91, 0.49, 34.99], [-2.68, 2.04, 35.05], [-2.67, 0.47, 32.79], [-2.67, 3.61, 32.79], [-4.91, 5.14, 32.66], [-4.9, 3.53, 30.43], [-4.89, 0.56, 30.43], [-2.65, 2.04, 30.74], [-9.39, 3.52, 48.58], [-9.39, 0.56, 48.59], [-7.16, 2.04, 48.32], [-7.15, 0.48, 46.24], [-7.15, 3.6, 46.25], [-9.39, 5.14, 46.37], [-9.39, 3.59, 44.02], [-9.39, 0.49, 44.02], [-7.15, 2.04, 44.02], [-7.15, 0.49, 41.77], [-7.15, 3.59, 41.77], [-9.39, 5.14, 41.77], [-9.39, 3.59, 39.51], [-9.39, 0.49, 39.51], [-7.15, 2.04, 39.51], [-7.15, 0.49, 37.26], [-7.15, 3.59, 37.26], [-9.39, 5.14, 37.26], [-9.39, 3.59, 34.99], [-9.39, 0.49, 34.99], [-7.15, 2.04, 35.05], [-7.15, 0.47, 32.78], [-7.15, 3.62, 32.78], [-9.39, 5.14, 32.66], [-9.41, 3.53, 30.43], [-9.4, 0.56, 30.44], [-7.15, 2.04, 30.74], [-13.86, 3.52, 48.58], [-13.86, 0.56, 48.59], [-11.63, 2.04, 48.32], [-11.62, 0.48, 46.24], [-11.63, 3.6, 46.25], [-13.87, 5.14, 46.37], [-13.86, 3.59, 44.02], [-13.86, 0.49, 44.02], [-11.62, 2.04, 44.02], [-11.62, 0.49, 41.77], [-11.62, 3.59, 41.77], [-13.86, 5.14, 41.77], [-13.86, 3.59, 39.51], [-13.86, 0.49, 39.51], [-11.62, 2.04, 39.51], [-11.62, 0.49, 37.26], [-11.62, 3.59, 37.26], [-13.86, 5.14, 37.26], [-13.86, 3.59, 35.0], [-13.86, 0.49, 35.0], [-11.62, 2.04, 35.05], [-11.64, 0.47, 32.79], [-11.64, 3.61, 32.79], [-13.87, 5.14, 32.69], [-13.88, 3.54, 30.43], [-13.88, 0.55, 30.42], [-11.65, 2.04, 30.74], [-0.44, 3.52, 48.58], [-0.44, 0.56, 48.59], [-16.1, 2.04, 48.32], [-16.1, 0.48, 46.24], [-16.1, 3.6, 46.25], [-0.45, 5.14, 46.37], [-0.44, 3.59, 44.02], [-0.44, 0.49, 44.02], [-16.1, 2.04, 44.02], [-16.1, 0.49, 41.77], [-16.1, 3.59, 41.77], [-0.44, 5.14, 41.77], [-0.44, 3.59, 39.51], [-0.44, 0.49, 39.51], [-16.1, 2.04, 39.51], [-16.1, 0.49, 37.26], [-16.1, 3.59, 37.26], [-0.44, 5.14, 37.26], [-0.44, 3.59, 35.0], [-0.44, 0.49, 35.0], [-16.1, 2.04, 35.06], [-16.1, 0.47, 32.79], [-16.1, 3.61, 32.79], [-0.44, 5.14, 32.69], [-0.44, 3.54, 30.43], [-0.42, 0.55, 30.42], [-16.1, 2.04, 30.74]], "largest_force_eV_per_A": 0.026}, "notes_on_the_results": {"warnings": ["The slab of K₂O carries a field, by which its levels are put 0.25 eV higher at the interface than in its middle. The values are less sure for that."]}, "run_times": ["structure search with the learned potential PET-MAD and D3 (228 atoms): 336 s on 16 vCPUs (AMD EPYC).", "r²SCAN+rVV10 potentials and edges of a bulk crystal in our DFT code, 2 runs (3 to 8 atoms): 5 to 8 s each on 16 vCPUs (AMD EPYC).", "HSE06 band edges of a bulk crystal in our DFT code, 2 runs (3 to 8 atoms): 5 s each on 16 vCPUs (AMD EPYC).", "r²SCAN+rVV10 relaxation of a slab in our DFT code (228 atoms): 1,540 s on 60 vCPUs (Intel Xeon).", "r²SCAN+rVV10 single point of a slab in our DFT code (228 atoms): 801 s on 60 vCPUs (Intel Xeon).", "r²SCAN+rVV10 relaxation of a slab in our DFT code, 2 runs (108 to 120 atoms): 63 to 102 s each on 16 vCPUs (AMD EPYC, Intel Xeon).", "r²SCAN+rVV10 single point of a slab in our DFT code, 2 runs (108 to 120 atoms): 65 to 109 s each on 16 vCPUs (Intel Xeon)."]}